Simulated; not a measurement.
{"series": "Pairs of Al on a site of Hf with a defect on a site of Hf in polar orthorhombic HfO2, at the charge 0", "what_changes": "the partner", "about": "These values are gathered from the members' own records, and the series may have further members that aren't given here. A pair of members is compared in the methods that have both. The methods disagree on it if two put it in opposite orders, each by more than any stated margin, and it's otherwise too close to tell if one is within that margin. Signs are counted likewise. A percentage is null where the mean size is within the margin. Agreement between methods doesn't show that they're right.", "quantities": [{"quantity": "the relaxation volume, in Å³", "methods_and_checks": ["Plane-wave PAW DFT, from supercells' stresses, with each method on its own lattice. Against measurements, and as a share of their mean size, HSE06 missed the volumes of 12 dopants in Si, Ge, GaAs and diamond by 20% on average, the pressure shifts of 16 levels in Si, Ge, GaAs and InP by 19%, and the traceless dipoles of 6 defects in Si and diamond by 26%, with every clear sign right. Most of those levels' shifts are largely the band's own. No other host was checked, and so no oxide or nitride."], "members": [{"member": "Ta on a site of Hf", "HSE06": -6.2, "DD-r²SCAN": -6.5, "r²SCAN": -6.0}, {"member": "Y on a site of Hf", "HSE06": 6.7, "DD-r²SCAN": 6.6, "r²SCAN": 6.9}], "agreement": {"margin": 0.7, "all methods": {"on_each_member's_sign": {"agree": 2, "disagree": 0}, "on_each_pair's_order": {"agree": 1, "disagree": 0}}, "DD-r²SCAN against HSE06": {"on_each_member's_sign": {"agree": 2, "disagree": 0}, "on_each_pair's_order": {"agree": 1, "disagree": 0}, "mean_difference": -0.2, "mean_absolute_difference_as_percent_of_the_mean_size": 3.1, "mean_absolute_difference_in_changes_between_members_as_percent_of_their_mean_size": 1.6}, "r²SCAN against HSE06": {"on_each_member's_sign": {"agree": 2, "disagree": 0}, "on_each_pair's_order": {"agree": 1, "disagree": 0}, "mean_difference": 0.2, "mean_absolute_difference_as_percent_of_the_mean_size": 3.1, "mean_absolute_difference_in_changes_between_members_as_percent_of_their_mean_size": 0.0}}}]}